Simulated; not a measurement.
{"material": "Fm-3m ThGe(100) on F-43m GaP(100)", "family": "metals on semiconductors and insulators", "design": {"substrate": "GaP", "film": "ThGe", "fit": 1}, "method": "One abrupt interface between two stoichiometric slabs in vacuum, at 0 K, with the film strained to the substrate. Indices are on the axes of each space group's standard setting. Each crystal was relaxed beforehand in r²SCAN+rVV10 in VASP. The learned potential PET-MAD ranked its faces and endings, and with D3 chose the arrangement, and but for magnetic metals and some other magnets set the film's thinning and inner displacements and each slab's far face, which DFT holds as they are. r²SCAN+rVV10 in our DFT code (PAW, 480 eV, dipole correction) relaxed up to 6 Å on each side of the interface, and the same atoms of each slab alone, for up to three pairs of endings. The values are those of the pair with the highest work of separation less the cost of its two cuts, which is the potential's less what the bare slabs gain in DFT. Band edges are those of the unstrained bulk crystals in HSE06, plus any spin–orbit shift from r²SCAN in VASP, lined up by the atoms' potentials in each slab's middle, and followed to the interface along any field there.", "check_against_measurements": {"summary": "The barriers were compared with published measurements on 249 pairs, whatever face was measured and with a pair's two barriers related by its measured gap, and were 0.45 eV off for electrons and 0.53 for holes (root mean square), with the largest misses on wide gaps. Their differences between two substrates under one metal beat predicting none, though for electrons only narrowly without the gaps of over 5 eV, but those between two metals on one substrate didn't: they were 0.44 eV off against 0.38, though 70% of those measured at 0.2 eV or more had the right sign. The works were compared with those of 62 pairs, mostly from liquid drops on ceramics or glass and then raised by 28% (the median by which the solid metals' calculated surface energies exceed their liquids' measured surface tensions), and were 0.76 J/m² too high on average, most of all on nitrides, SiC and diamond, and their differences were worse than predicting none (1.04 against 0.54 J/m²). The dipole is unchecked. Where two metals' barriers were calculated to differ by 0.65 eV or more, the measured difference was typically a third of that, so a ranking of metals is the calculation's, and may not hold in real contacts. The 25 electron barriers that were calculated at 0.6 eV or less, with 1.5 eV or more for holes, were 0.5 eV too low on average. About a fifth of the library was added after this comparison: most of its magnets, ordered alloys and semimetals, every crystal of over 24 atoms, and those with Pr, Nd or a noble gas. Eleven electron barriers with those metals, seven of them Cr's, were then 0.77 eV off, or 0.43 without Cr on BN, which was 2.2 eV too low. Three more were stopped unfinished.", "properties": {"electron barrier": {"bar": "missed, with an error in a change of substrate of 0.63 eV, against a bar of 0.40 and 1.31 for predicting no change", "least_change_taken_as_resolved": "0.65 eV"}, "hole barrier": {"bar": "missed, with an error in a change of substrate of 0.80 eV, against a bar of 0.40 and 1.71 for predicting no change", "least_change_taken_as_resolved": "0.8 eV"}}, "failed": {"a barrier's change between two metals on one substrate": "an error of 0.44 eV, against a bar of 0.40 and 0.38 for predicting no change", "work of separation": "an error in a change of 1.04 J/m², against a bar of 0.45 and 0.54 for predicting no change"}}, "known_limit": "Against measurements of liquid metals on crystals with a gap, this method's works of separation did worse than predicting no change. They are those of ideal, clean faces, and can be many times the measured ones, above all on diamond, SiC and nitrides. Our DFT code often warns that a k-mesh, which is shifted off Γ, lacks the crystal's symmetry. For 107 bulk crystals with that warning, the HSE06 gaps were within 0.1 eV of VASP's. Its effect on the slabs is untested.", "warnings": ["Nothing tests how far the two crystals would react in time, or whether this interface could be grown. Other faces, endings or oxygen contents can give very different values."], "caution": "Some of these results are doubtful; see the notes after them.", "substrate": {"formula": "GaP", "space_group": "F-43m", "lattice_lengths_A": [5.434, 5.434, 5.434], "face": "(100)", "cells_in_the_ending": 2, "outer_planes_before_relaxing": "Ga, P₂ at 1.4 Å, Ga₂ at 2.7 Å", "on_the_relaxed_bare_face": "each element's outermost atom lies at a depth of 0.0 Å for Ga and 0.2 Å for P", "hse06_gap_eV": 2.21, "r2scan_rvv10_gap_without_spin_orbit_coupling_eV": 1.79, "spin_orbit_coupling_included": true, "bare_ionisation_energy_eV": 5.3, "bare_electron_affinity_eV": 3.08}, "film": {"formula": "ThGe", "space_group": "Fm-3m", "lattice_lengths_A": [6.074, 6.074, 6.074], "face": "(100)", "cells_in_the_ending": 1, "outer_planes_before_relaxing": "ThGe, ThGe at 3.0 Å", "on_the_relaxed_bare_face": "each element's outermost atom lies at a depth of 0.0 Å for Ge and 0.1 Å for Th", "note": "The lattice lengths are the unstrained crystal's, and the bare levels the strained film's.", "bare_work_function_eV": 3.88}, "fit": "8 cells of ThGe(100) on 10 of GaP(100), with [010] along [02-1], in 147.7 Å² and 204 atoms; the film is strained by +0.0% and +0.0% in the plane and +0.2% along its normal", "values": {"electron_barrier_eV": 1.21, "hole_barrier_eV": 1.01, "work_of_separation_J_per_m2": 1.42, "shortest_distance_across_A": 2.37, "interface_dipole_eV": -0.41}, "standard_errors": {}, "definitions": {"electron_barrier_eV": "The substrate's conduction edge less the Fermi level.", "hole_barrier_eV": "The Fermi level less the substrate's valence edge.", "work_of_separation_J_per_m2": "The energy to part the interface into two relaxed slabs, with the film still strained.", "shortest_distance_across_A": "The shortest distance between an atom of the substrate and one of the film.", "interface_dipole_eV": "How far joining raises the film's levels against the substrate's, from where a common vacuum level puts them."}, "search": ["the learned potential PET-MAD, with D3's dispersion, relaxed 32 placings of 2 pairs of endings, and has a work of separation of 1.34 J/m² for this one", "GaP(100) is made neutral by a partly filled outer plane, and ends, before relaxing and in 2 cells of its face, in Ga, P₂ at 1.4 Å, Ga₂ at 2.7 Å", "ThGe ends, before relaxing and in one cell of its face, in ThGe, ThGe at 3.0 Å"], "other_endings": ["in the same DFT with GaP ending in P, Ga₂ at 1.4 Å, P₂ at 2.7 Å, which ranks 0.16 J/m² behind: electron barrier 1.53 eV, hole barrier 0.69 eV, dipole −1.27 eV and work of separation 1.60 J/m², with a bare ionisation energy of 5.83 eV for GaP and Ge–P nearest across (its joined cell's furthest atom, of P, moved 0.99 Å; less sure, for a field in a slab, states deep in a bare slab's gap, a rearranged bare slab and the start of a reaction or of mixing)"], "bonding": "shortest distance across 2.37 Å (Ge–Ga, the film's atom first); contacts within 1.17 times their covalent radii and 0.7 Å of both atoms' shortest: Ge–Ga 4.1 per nm² at 2.37–2.68 Å, Ge–P 1.4 per nm² at 2.41 Å, Th–P 6.8 per nm² at 2.98–3.19 Å, Th–Ga 2.7 per nm² at 3.01–3.14 Å", "structure": {"cell_A": [[-3.843, 11.528, 0.0], [-11.528, -3.843, 0.0], [0.0, 0.0, 43.2]], "symbols": "Ga P P Ga Ga P P Ga Ga P P Ga Ga P P Ga Ga P P Ga Ga P P Ga Ga P P Ga Ga P P Ga Ga P P Ga Ga P P Ga Ga P P Ga Ga P P Ga Ga P P Ga Ga P P Ga Ga P P Ga Ga P P Ga Ga P P Ga Ga P P Ga Ga P P Ga Ga P P Ga Ga P P Ga Ga P P Ga Ga P P Ga Ga P P Ga Ga P P Ga Ga P P Ga Ga P P Ga Ga P P Ga Ga P P Ga Ga P P Ga Ga P P Ga Ga P P Ga Ga P P Ga Ga P P Ga Ga P P Ga Th Ge Th Ge Th Ge Th Ge Th Ge Th Ge Th Ge Th Ge Th Ge Th Ge Th Ge Th Ge Th Ge Th Ge Th Ge Th Ge Th Ge Th Ge Th Ge Th Ge Th Ge Th Ge Th Ge Th Ge Th Ge Th Ge Th Ge Th Ge Th Ge Th Ge Th Ge Th Ge", "substrate_atoms": 140, "positions_from_the_learned_potential_A": [[-9.61, 5.77, 7.37], [-9.6, 3.59, 7.5], [-5.76, 4.1, 7.5], [-11.52, 3.84, 8.95], [-7.68, 3.84, 8.95], [-7.69, 5.76, 10.33], [-7.68, 1.92, 10.33], [-5.76, 1.92, 11.69], [-9.61, 1.92, 11.68], [-9.61, 3.84, 13.04], [-5.76, 3.84, 13.04], [-7.69, -0.0, 14.4], [-7.69, 3.84, 14.4], [-7.69, 5.76, 15.76], [-7.69, 1.92, 15.76], [-9.61, 5.76, 17.12], [-9.61, 1.92, 17.12], [-9.61, 3.84, 18.48], [-5.76, 3.84, 18.48], [-7.69, 0.04, 19.85], [-7.68, 3.82, 19.84], [-7.65, 5.74, 21.19], [-7.65, 1.94, 21.28], [-5.77, 1.92, 22.72], [-5.69, 5.74, 22.54], [-9.77, 3.86, 24.08], [-5.91, 3.86, 24.2], [-7.9, 5.3, 24.57], [-9.61, -1.92, 7.37], [-13.44, 7.43, 7.5], [-9.6, 7.94, 7.5], [-15.37, 7.68, 8.95], [-11.53, 7.68, 8.95], [-7.69, -1.92, 10.33], [-11.52, 5.76, 10.33], [-9.6, 5.76, 11.69], [-13.45, 5.76, 11.68], [-13.45, 7.69, 13.04], [-9.61, 7.69, 13.04], [-11.53, 3.84, 14.4], [-11.53, 7.69, 14.4], [-7.69, -1.92, 15.76], [-11.53, 5.76, 15.76], [-9.61, -1.92, 17.12], [-13.45, 5.76, 17.12], [-13.45, 7.69, 18.48], [-9.61, 7.69, 18.48], [-11.52, 3.84, 19.82], [-11.51, 7.72, 19.8], [-7.73, -1.9, 21.17], [-11.52, 5.79, 21.12], [-9.63, 5.74, 22.51], [-5.82, -1.89, 22.54], [-13.83, 7.67, 23.79], [-9.56, 7.72, 23.9], [-11.75, 7.76, 24.64], [-13.45, 1.92, 7.37], [-1.92, 3.59, 7.5], [-9.6, 0.25, 7.5], [-3.84, 3.84, 8.95], [-11.53, -0.0, 8.95], [-11.53, 1.92, 10.33], [-11.52, -1.92, 10.33], [-9.6, -1.92, 11.69], [-1.92, 1.92, 11.68], [-1.92, 3.84, 13.04], [-9.61, -0.0, 13.04], [-0.0, 0.0, 14.4], [-11.53, -0.0, 14.4], [-11.53, 1.92, 15.76], [-11.53, -1.92, 15.76], [-1.92, 5.76, 17.12], [-1.92, 1.92, 17.12], [-1.92, 3.84, 18.48], [-9.61, 0.0, 18.48], [-0.01, 0.01, 19.82], [-11.53, 0.0, 19.8], [-11.43, 1.9, 21.15], [-11.62, -1.9, 21.15], [-9.7, -1.92, 22.46], [-9.59, 1.94, 22.63], [-2.1, 3.94, 23.89], [-9.42, -0.09, 23.9], [-11.53, -0.01, 24.81], [-5.76, 9.61, 7.37], [-5.76, 7.43, 7.5], [-13.45, 4.1, 7.5], [-7.68, 7.68, 8.95], [-3.84, 7.68, 8.95], [-3.84, 9.61, 10.33], [-3.84, 5.76, 10.33], [-13.44, 1.92, 11.69], [-5.76, 5.76, 11.68], [-5.76, 7.69, 13.04], [-13.45, 3.84, 13.04], [-3.84, 3.84, 14.4], [-3.84, 7.69, 14.4], [-3.84, 9.61, 15.76], [-3.84, 5.76, 15.76], [-5.76, 9.61, 17.12], [-5.76, 5.76, 17.12], [-5.76, 7.69, 18.48], [-13.45, 3.84, 18.48], [-3.84, 3.81, 19.85], [-3.85, 7.65, 19.8], [-3.86, 9.58, 21.13], [-3.8, 5.74, 21.17], [-13.35, 1.93, 22.46], [-13.45, 5.77, 22.45], [-5.82, 7.64, 23.91], [-13.08, 3.87, 23.79], [-3.63, 7.58, 24.65], [-5.76, 1.92, 7.37], [-5.76, -0.25, 7.5], [-1.92, 0.25, 7.5], [-7.68, -0.0, 8.95], [-3.84, -0.0, 8.95], [-3.84, 1.92, 10.33], [-7.68, 9.6, 10.33], [-5.76, 9.61, 11.69], [-5.76, -1.92, 11.68], [-5.76, -0.0, 13.04], [-1.92, 0.0, 13.04], [-7.69, 7.69, 14.4], [-3.84, 0.0, 14.4], [-3.84, 1.92, 15.76], [-7.69, 9.61, 15.76], [-5.76, 1.92, 17.12], [-9.61, 9.61, 17.12], [-5.76, -0.0, 18.48], [-1.92, 0.0, 18.48], [-7.68, 7.69, 19.84], [-3.85, 0.02, 19.84], [-3.88, 1.9, 21.28], [-7.71, 9.63, 21.19], [-5.74, 9.63, 22.52], [-1.94, 1.91, 22.64], [-5.63, -0.01, 24.2], [-1.77, -0.01, 24.09], [-7.49, 10.09, 24.56], [-10.55, 1.9, 35.66], [-1.91, 4.78, 35.83], [-1.91, 4.78, 32.71], [-10.56, 1.9, 32.73], [-10.58, 1.87, 29.72], [-1.97, 4.77, 29.7], [-2.05, 4.89, 26.75], [-10.69, 1.76, 26.64], [-12.47, 7.66, 35.66], [-3.83, 10.54, 35.83], [-3.83, 10.54, 32.71], [-12.48, 7.67, 32.73], [-12.45, 7.67, 29.82], [-3.83, 10.58, 29.59], [-3.82, 10.72, 26.4], [-12.37, 7.52, 26.92], [-6.71, -0.03, 35.66], [-9.59, -0.98, 35.83], [-9.59, -0.98, 32.71], [-6.71, -0.02, 32.73], [-6.67, -0.02, 29.72], [-9.54, -0.96, 29.7], [-9.47, -1.07, 26.74], [-6.63, 0.01, 26.39], [-4.79, 3.82, 35.66], [-7.67, 2.86, 35.83], [-7.67, 2.86, 32.71], [-4.79, 3.82, 32.73], [-4.84, 3.83, 29.72], [-7.7, 2.83, 29.56], [-7.83, 2.83, 26.49], [-4.9, 3.81, 26.38], [-8.63, 5.74, 35.66], [-11.51, 4.78, 35.83], [-11.51, 4.78, 32.71], [-8.64, 5.74, 32.73], [-8.63, 5.72, 29.8], [-11.52, 4.76, 29.6], [-11.55, 4.62, 26.41], [-8.7, 5.7, 26.86], [-6.71, 9.58, 35.66], [-9.59, 8.62, 35.83], [-9.59, 8.62, 32.71], [-6.71, 9.59, 32.73], [-6.72, 9.61, 29.79], [-9.58, 8.63, 29.72], [-9.52, 8.61, 26.75], [-6.67, 9.64, 26.84], [-0.95, 1.9, 35.66], [-3.83, 0.94, 35.83], [-3.83, 0.94, 32.71], [-0.95, 1.9, 32.73], [-0.92, 1.93, 29.72], [-3.82, 0.99, 29.58], [-3.7, 0.99, 26.53], [-0.83, 2.06, 26.64], [-2.87, 7.66, 35.66], [-5.75, 6.7, 35.83], [-5.75, 6.7, 32.71], [-2.87, 7.67, 32.73], [-2.9, 7.66, 29.82], [-5.77, 6.71, 29.72], [-5.85, 6.72, 26.75], [-3.01, 7.83, 26.92]], "relaxed_positions_A": [[-9.61, 5.77, 7.37], [-9.6, 3.59, 7.5], [-5.76, 4.1, 7.5], [-11.52, 3.84, 8.95], [-7.68, 3.84, 8.95], [-7.69, 5.76, 10.33], [-7.68, 1.92, 10.33], [-5.76, 1.92, 11.69], [-9.61, 1.92, 11.68], [-9.61, 3.84, 13.04], [-5.76, 3.84, 13.04], [-7.69, 0.0, 14.4], [-7.69, 3.84, 14.4], [-7.69, 5.76, 15.76], [-7.69, 1.92, 15.76], [-9.61, 5.76, 17.12], [-9.61, 1.92, 17.12], [-9.61, 3.84, 18.48], [-5.76, 3.84, 18.48], [-7.68, 0.04, 19.86], [-7.68, 3.82, 19.85], [-7.67, 5.73, 21.2], [-7.65, 1.94, 21.3], [-5.76, 1.92, 22.78], [-5.7, 5.74, 22.56], [-9.76, 3.83, 24.12], [-5.87, 3.88, 24.28], [-7.9, 5.31, 24.56], [-9.61, -1.92, 7.37], [-13.44, 7.43, 7.5], [-9.6, 7.94, 7.5], [-15.37, 7.68, 8.95], [-11.53, 7.68, 8.95], [-7.69, -1.92, 10.33], [-11.52, 5.76, 10.33], [-9.6, 5.76, 11.69], [-13.45, 5.76, 11.68], [-13.45, 7.69, 13.04], [-9.61, 7.69, 13.04], [-11.53, 3.84, 14.4], [-11.53, 7.69, 14.4], [-7.69, -1.92, 15.76], [-11.53, 5.76, 15.76], [-9.61, -1.92, 17.12], [-13.45, 5.76, 17.12], [-13.45, 7.69, 18.48], [-9.61, 7.69, 18.48], [-11.52, 3.83, 19.82], [-11.51, 7.71, 19.81], [-7.72, -1.9, 21.18], [-11.52, 5.78, 21.12], [-9.65, 5.72, 22.53], [-5.83, -1.9, 22.56], [-13.79, 7.65, 23.8], [-9.53, 7.7, 23.9], [-11.7, 7.76, 24.66], [-13.45, 1.92, 7.37], [-1.92, 3.59, 7.5], [-9.6, 0.25, 7.5], [-3.84, 3.84, 8.95], [-11.53, -0.0, 8.95], [-11.53, 1.92, 10.33], [-11.52, -1.92, 10.33], [-9.6, -1.92, 11.69], [-1.92, 1.92, 11.68], [-1.92, 3.84, 13.04], [-9.61, 0.0, 13.04], [0.0, 0.0, 14.4], [-11.53, 0.0, 14.4], [-11.53, 1.92, 15.76], [-11.53, -1.92, 15.76], [-1.92, 5.76, 17.12], [-1.92, 1.92, 17.12], [-1.92, 3.84, 18.48], [-9.61, 0.0, 18.48], [-0.01, 0.02, 19.82], [-11.53, -0.0, 19.82], [-11.45, 1.9, 21.17], [-11.61, -1.91, 21.17], [-9.68, -1.93, 22.49], [-9.59, 1.94, 22.65], [-2.11, 3.92, 23.91], [-9.42, -0.08, 23.91], [-11.53, -0.0, 24.82], [-5.76, 9.61, 7.37], [-5.76, 7.43, 7.5], [-13.45, 4.1, 7.5], [-7.68, 7.68, 8.95], [-3.84, 7.68, 8.95], [-3.84, 9.61, 10.33], [-3.84, 5.76, 10.33], [-13.44, 1.92, 11.69], [-5.76, 5.76, 11.68], [-5.76, 7.69, 13.04], [-13.45, 3.84, 13.04], [-3.84, 3.84, 14.4], [-3.84, 7.69, 14.4], [-3.84, 9.61, 15.76], [-3.84, 5.76, 15.76], [-5.76, 9.61, 17.12], [-5.76, 5.76, 17.12], [-5.76, 7.69, 18.48], [-13.45, 3.84, 18.48], [-3.84, 3.8, 19.86], [-3.86, 7.66, 19.81], [-3.85, 9.59, 21.12], [-3.81, 5.75, 21.18], [-13.37, 1.93, 22.49], [-13.45, 5.76, 22.44], [-5.84, 7.67, 23.9], [-13.11, 3.88, 23.8], [-3.67, 7.6, 24.66], [-5.76, 1.92, 7.37], [-5.76, -0.25, 7.5], [-1.92, 0.25, 7.5], [-7.68, -0.0, 8.95], [-3.84, -0.0, 8.95], [-3.84, 1.92, 10.33], [-7.68, 9.6, 10.33], [-5.76, 9.61, 11.69], [-5.76, -1.92, 11.68], [-5.76, 0.0, 13.04], [-1.92, 0.0, 13.04], [-7.69, 7.69, 14.4], [-3.84, 0.0, 14.4], [-3.84, 1.92, 15.76], [-7.69, 9.61, 15.76], [-5.76, 1.92, 17.12], [-9.61, 9.61, 17.12], [-5.76, 0.0, 18.48], [-1.92, 0.0, 18.48], [-7.69, 7.69, 19.85], [-3.85, 0.02, 19.85], [-3.88, 1.9, 21.3], [-7.7, 9.64, 21.2], [-5.72, 9.65, 22.53], [-1.94, 1.9, 22.65], [-5.65, -0.04, 24.28], [-1.77, 0.01, 24.12], [-7.47, 10.05, 24.56], [-10.56, 1.91, 35.65], [-1.92, 4.79, 35.82], [-1.92, 4.8, 32.7], [-10.57, 1.92, 32.72], [-10.58, 1.9, 29.67], [-1.99, 4.8, 29.7], [-2.08, 4.89, 26.73], [-10.73, 1.74, 26.69], [-12.49, 7.67, 35.65], [-3.84, 10.56, 35.82], [-3.84, 10.56, 32.7], [-12.49, 7.68, 32.72], [-12.46, 7.65, 29.78], [-3.83, 10.62, 29.63], [-3.8, 10.76, 26.42], [-12.32, 7.54, 26.93], [-6.72, -0.01, 35.65], [-9.6, -0.97, 35.82], [-9.6, -0.97, 32.7], [-6.73, -0.0, 32.72], [-6.66, -0.01, 29.65], [-9.53, -0.97, 29.7], [-9.44, -1.06, 26.73], [-6.59, 0.02, 26.5], [-4.8, 3.83, 35.65], [-7.68, 2.87, 35.82], [-7.68, 2.87, 32.7], [-4.8, 3.84, 32.72], [-4.86, 3.84, 29.65], [-7.71, 2.82, 29.58], [-7.84, 2.82, 26.46], [-4.94, 3.81, 26.5], [-8.64, 5.75, 35.65], [-11.53, 4.79, 35.82], [-11.52, 4.8, 32.7], [-8.65, 5.76, 32.72], [-8.67, 5.7, 29.74], [-11.54, 4.74, 29.63], [-11.57, 4.6, 26.42], [-8.68, 5.71, 26.86], [-6.72, 9.6, 35.65], [-9.6, 8.64, 35.82], [-9.6, 8.64, 32.7], [-6.73, 9.6, 32.72], [-6.69, 9.65, 29.74], [-9.57, 8.63, 29.73], [-9.52, 8.6, 26.74], [-6.68, 9.65, 26.86], [-0.96, 1.91, 35.65], [-3.84, 0.95, 35.82], [-3.84, 0.95, 32.7], [-0.96, 1.92, 32.72], [-0.94, 1.93, 29.67], [-3.82, 1.01, 29.58], [-3.68, 1.01, 26.47], [-0.8, 2.1, 26.69], [-2.88, 7.67, 35.65], [-5.76, 6.72, 35.82], [-5.76, 6.72, 32.7], [-2.88, 7.68, 32.72], [-2.91, 7.71, 29.78], [-5.8, 6.73, 29.72], [-5.85, 6.76, 26.74], [-3.05, 7.82, 26.93]], "largest_force_eV_per_A": 0.066}, "notes_on_the_results": {"warnings": ["GaP's bare levels, and so the dipole, are those of its partly filled plane, and may be far from a real surface's. So may the line-up, where the crystals hardly bond.", "The joined cell has rearranged, moving an atom of Ga in GaP by 1.7 Å, and another search could end elsewhere."]}, "run_times": ["structure search with the learned potential PET-MAD and D3 (204 atoms): 359 s on 16 vCPUs (AMD EPYC).", "r²SCAN+rVV10 potentials and edges of a bulk crystal in our DFT code (2 atoms): 3 s on 16 vCPUs (AMD EPYC).", "HSE06 band edges of a bulk crystal in our DFT code (2 atoms): 8 s on 16 vCPUs (Intel Xeon).", "r²SCAN+rVV10 relaxation of a slab in our DFT code, 5 runs (64 to 204 atoms): 148 to 1,018 s each on 16 vCPUs (Intel Xeon).", "r²SCAN+rVV10 single point of a slab in our DFT code, 4 runs (140 to 204 atoms): 119 to 471 s each on 60 vCPUs (Intel Xeon).", "r²SCAN+rVV10 single point of a slab in our DFT code (64 atoms): 130 s on 16 vCPUs (Intel Xeon)."]}